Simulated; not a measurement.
{"formula": "Ra2PmSbO6", "space_group": "Fm-3m", "property": "band gap", "method": {"name": "HSE06, without phonons or spin–orbit coupling, but for the values that name the coupling", "program": "our DFT code"}, "notes": ["Real 4f levels can lie within the gap, and absorb light below it.", "The remaining notes are on the crystal's structure and ground state.", "Nearly all the compounds of Ra from which the hull is built are copies of like elements' compounds, so a missing competing phase is likelier than usual.", "Pm is calculated as trivalent, with its 4f electrons held in the core, so their moment and levels are left out. Its PAW file is pslibrary's, regenerated with an added f projector that was set by agreement with VASP.", "The ground state's values with spin–orbit coupling are our DFT code's without it, plus the changes that VASP finds in r²SCAN, since our DFT code can't add it with our PAW files that hold 4f electrons in the core."], "values": {"band_gap_eV": 5.35, "gap_type": "direct", "valence_top_at": "Γ", "conduction_bottom_at": "Γ", "least_direct_gap_eV": 5.35, "band_gap_with_spin_orbit_eV": 5.34, "least_direct_gap_with_spin_orbit_eV": 5.34}, "structure": {"cell": {"a": 8.644}, "sites": [["Ra", "8c", 0.25, 0.25, 0.25], ["Pm", "4a", 0, 0, 0], ["Sb", "4b", 0.5, 0.5, 0.5], ["O", "24e", 0.2683, 0, 0]], "relaxed_in": "r²SCAN", "starting_structure": "a guess, made by putting other elements into another crystal's structure, with its cell estimated from like compounds, by learned potentials and a fit to DFT's volumes"}, "ground_state": {"method": "r²SCAN", "program": "our DFT code", "energy_above_hull_meV_per_atom": 0, "band_gap_eV": 4.45, "band_gap_with_spin_orbit_eV": 4.44, "magnetic_order_without_4f_moments": "none"}, "notes_on_the_results": {"notes": ["The gap with spin–orbit coupling is HSE06's, less the 0.01 eV that the coupling takes from the gap in VASP's r²SCAN on this structure. That is only an estimate. The least direct gap with it is estimated in the same way. The coupling can't be added in our DFT code, since our PAW files with 4f electrons in the core are only scalar-relativistic."], "on_the_method": {"known_error": "In our tests on crystals other than halides to which it gave 4 to 6 eV, HSE06 missed 14 measured band gaps by 0.4 eV on average, nearly always too narrow, and 28 edges of absorption by as much, either way."}}, "run_times": {"this_property": ["Our DFT code, HSE06 single point with band energies (10 atoms, 3×3×3 k-mesh, bands at 4 k-points): 89 s on 16 vCPUs (Intel Xeon)."]}}